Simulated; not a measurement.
{"reaction": "B(CH2CH3)2(CH3) + Zn(C2H5)2 → B(CH2CH3)3 + Zn(C2H5)(CH3)", "what": "Exchange of ligands in the gas: CH3 on B changes places with C2H5 on the Zn of Zn(C2H5)2.", "about": "One reaction of two uncharged molecules in the gas. The first is a precursor for atomic layer or chemical vapour deposition, a fragment of one or the product of its earlier exchanges, and the other a co-reactant, etchant, by-product or radical that it may meet. Such reactions run where doses overlap, and are only analogues of those on a surface. The reaction was listed by rule, so the same pair may react faster in another way, and its molecules may never have been made. Each is taken as a monomer, though some, such as BH3 and many of Al's, dimerise. Formulas show which atoms are joined, and no multiple bonds.", "method": {"program": "PySCF 2.15.1, in Gaussian basis sets with density fitting. Elements beyond Kr have scalar-relativistic core potentials, and lighter ones no relativity.", "search": "The learned potential OrbMol-v2 searched each molecule's shapes, conformers and spins. It sought the path from random guesses with the bonds half made, and by drawing the free molecules together, and followed each saddle down on both sides. Isomers of one complex are taken to interconvert freely.", "structures": "The lowest few forms of each molecule and the lowest path's saddles were relaxed in ωB97X-D3(BJ), in def2-TZVP with def2-SVP on C and H. So were that path's intermediates, and the reactants' complex and the deepest one where the potential binds them by over 34 kJ/mol, in one whole spin. That functional also gave the harmonic vibrations (by finite differences), the dipoles, the Mayer bond orders and the Hirshfeld charges, whose free atoms are spherical, spin-restricted Hartree–Fock ones.", "energies": "Single points on those structures in def2-TZVPD, with no counterpoise correction. ωB97M-V is the main method, and each molecule has the spin that is lowest in it. Open shells are unrestricted, and so is a singlet saddle, pair's complex or molecule with a partly filled d shell, where ωB97X-D3(BJ) finds that lower. Those states were tested for stability only in that functional, from which the others start. The d⁰ molecules of Cr, Ru and Os were tested too, unless a doubt says otherwise, but are taken as open shells only where all four functionals prefer that by 8 kJ/mol or more, since exact exchange favours it. Other singlet molecules are restricted and untested. r²SCAN has no exact exchange, and usually puts barriers too low. Spin–orbit coupling is left out, but for the levels of free O, OH and halogen atoms, which are from separate first-order PBE0 runs in our DFT code.", "CCSD(T)": "On restricted Hartree–Fock orbitals with a frozen core, in def2-TZVPP, plus MP2's change on going to def2-QZVPP. It isn't extrapolated to a complete basis. Transition metals' outer s and p shells, and the d shells of Ga to Br and In to I, are correlated in these valence bases with no counterpoise correction, which overbinds their saddles and complexes (by up to 26 kJ/mol, or 39%, in a few tests in MP2).", "thermal_terms": "Ideal gases at 1 bar, of rigid rotors with unscaled harmonic vibrations, each in one conformer. The entropy of modes under about 100 cm⁻¹ is damped by Grimme's formula. All the methods share these terms.", "rates": "Transition-state theory from the free reactants over each saddle, with Eckart's tunnelling. That is in series with their meeting, as hard spheres 5 Å across, and with the products' parting, by detailed balance with such a meeting (or for a single product, with its falling apart at kT/h). They're forward rates, in the limit of high pressure, with any complex in a steady state. An error of 10 kJ/mol changes one eightfold at 300 °C. The shared entropies' error can be tenfold too, and isn't in the spread."}, "known_errors": ["Against measurements on small molecules, ωB97M-V missed three of our five marks. Its reaction enthalpies are off by 7 kJ/mol on average (8%) in 27 cases with no transition metal, which passed, and by 20 (24%) in 14 with one, which missed. Its 16 rates of abstraction are off threefold on average, which passed. Its 12 other rates are off twentyfold, and their changes between like cases by 106%, which missed. The worst are its only two of transition metals: Ti(NMe2)4 with NH3 is ten million times too slow, for no known reason, and Fe(CO)4 with H2, which changes spin, 20,000 times too fast. Its 20 activation energies are off by 7 kJ/mol (42%), which missed. In that order CCSD(T), which lacks that Ti case, is off by 6%, 16%, elevenfold, eightfold and 21%. Four more cases have no calculated rate. Nearly all the rates are of silanes and germanes, and none is of Mo, W, Ru, Rh or Ir, nor of an exchange between centres, a silylation, an addition to an oxo or a transfer of O.", "In 47 random cases with a rate, most of them small, a separate search from other random starts gave one over ten times higher in 1 (2%), by 300,000 times, and over ten times lower in 2.", "DFT refines only the potential's lowest saddle for a stage, unless that fails. "], "molecules": {"B(CH2CH3)2(CH3)": {"spin": "singlet", "reacting_bonds": ["B–C 1.58 Å, order 1.21"], "charges_e": ["B +0.19"], "dipole_D": 0.02, "symmetry_number": 1}, "Zn(C2H5)2": {"spin": "singlet", "reacting_bonds": ["Zn–C 1.96 Å, order 0.97"], "charges_e": ["Zn +0.48"], "dipole_D": 0.13, "symmetry_number": 2}, "B(CH2CH3)3": {"spin": "singlet", "reacting_bonds": ["B–C 1.58 Å, order 1.12"], "charges_e": ["B +0.19"], "dipole_D": 0.02, "symmetry_number": 3}, "Zn(C2H5)(CH3)": {"spin": "singlet", "reacting_bonds": ["Zn–C 1.94 Å, order 1.01"], "charges_e": ["Zn +0.48"], "dipole_D": 0.09, "symmetry_number": 1}}, "reaction_enthalpy_at_298_K_kJ_mol": {"ωB97M-V": -12.7, "PW6B95-D3(BJ)": -11.7, "PBE0-D3(BJ)": -11.0, "r²SCAN-D4": -10.9, "CCSD(T)": -10.4, "range": "2.3 kJ/mol, 20% of their mean size", "signs": "agree"}, "of_which_zero_point_kJ_mol": -0.7, "reaction_entropy_at_298_K_J_mol_K": -11.7, "ωB97M-V_reaction_free_energy_at_1_bar_kJ_mol": {"100 °C": -8.4, "200 °C": -7.3, "300 °C": -6.2, "400 °C": -5.2}, "paths": [{"whole_spin": "singlet", "tries": 284, "path": "The lowest found. A lower one may exist.", "stages": [{"imaginary_mode_cm-1": "199i", "enthalpy_over_the_free_reactants_at_298_K_kJ_mol": {"ωB97M-V": 13.9, "PW6B95-D3(BJ)": 12.1, "PBE0-D3(BJ)": 10.4, "r²SCAN-D4": 8.7, "range": "5.2 kJ/mol, 46% of their mean size", "signs": "agree"}, "of_which_zero_point_kJ_mol": 9.5, "entropy_at_298_K_J_mol_K": -211.3, "parting": ["B–C 1.63 Å, order 1.19", "Zn–C 2.03 Å, order 0.74"], "forming": ["B–C 2.25 Å, order 0.32", "Zn–C 2.54 Å, order 0.10"], "charge_on_the_first_reactants_atoms_e": -0.15, "structure_Å": "C 0.00 0.00 0.00; H 0.23 -0.31 1.03; H -0.91 0.62 0.05; H 0.82 0.65 -0.34; C -0.19 -1.21 -0.91; H -0.30 -0.86 -1.96; H 0.75 -1.79 -0.96; B -1.27 -2.33 -0.43; C -1.59 -3.50 -1.52; H -1.77 -3.22 -2.57; H -2.41 -4.16 -1.21; H -0.68 -4.12 -1.56; C -1.08 -2.88 1.07; H -1.04 -2.05 1.80; H -1.94 -3.50 1.37; C 0.21 -3.71 1.22; H 1.10 -3.11 0.98; H 0.21 -4.58 0.55; H 0.33 -4.08 2.25; Zn -2.52 -1.17 -1.94; C -2.64 -0.59 -3.81; H -2.38 0.49 -3.84; H -3.69 -0.64 -4.14; C -1.74 -1.36 -4.77; H -1.79 -0.97 -5.80; H -0.68 -1.33 -4.47; H -2.01 -2.43 -4.83; C -3.20 -1.26 -0.04; H -2.67 -1.08 0.90; H -3.67 -0.27 -0.24; C -4.32 -2.30 0.15; H -5.00 -2.03 0.97; H -3.91 -3.29 0.37; H -4.93 -2.40 -0.76"}, {"saddle_between": "an intermediate with both the old and the new bonds and the products' complex, by descents in DFT", "imaginary_mode_cm-1": "199i", "enthalpy_over_the_free_reactants_at_298_K_kJ_mol": {"ωB97M-V": 3.6, "PW6B95-D3(BJ)": 2.5, "PBE0-D3(BJ)": 1.3, "r²SCAN-D4": 0.4, "range": "3.2 kJ/mol, of values near zero", "signs": "too near zero to tell"}, "of_which_zero_point_kJ_mol": 9.5, "entropy_at_298_K_J_mol_K": -211.9, "parting": ["B–C 2.17 Å, order 0.36", "Zn–C 2.55 Å, order 0.08"], "forming": ["B–C 1.63 Å, order 1.08", "Zn–C 2.03 Å, order 0.79"], "other_bonds_between_the_two": ["B–Zn 2.27 Å, order 0.14"], "charge_on_the_first_reactants_atoms_e": -0.2, "structure_Å": "C 0.00 0.00 0.00; H -0.08 -0.14 -1.09; H -0.95 -0.35 0.44; H 0.79 -0.68 0.36; C 0.29 1.46 0.36; H 0.42 1.54 1.46; H 1.27 1.74 -0.06; B -0.86 2.45 -0.15; C 0.12 4.24 0.59; H 0.19 3.80 1.59; H 1.03 4.01 0.03; H 0.15 5.34 0.75; C -1.01 2.57 -1.77; H -1.82 3.23 -2.13; H -1.40 1.57 -2.04; C 0.26 2.85 -2.57; H 1.06 2.14 -2.32; H 0.09 2.80 -3.65; H 0.66 3.86 -2.35; Zn -1.66 4.57 -0.34; C -3.13 5.69 -0.96; H -2.73 6.63 -1.37; H -3.72 5.99 -0.07; C -4.05 5.02 -1.99; H -4.47 4.07 -1.61; H -4.90 5.66 -2.27; H -3.51 4.77 -2.92; C -2.30 2.29 0.62; H -2.64 1.30 0.28; H -3.11 2.95 0.24; C -2.29 2.35 2.15; H -3.28 2.10 2.57; H -2.02 3.35 2.52; H -1.57 1.64 2.57"}], "lowest_complexes_found": [{"what": "an intermediate with both the old and the new bonds", "enthalpy_over_the_free_reactants_at_298_K_kJ_mol": {"ωB97M-V": -0.1, "PW6B95-D3(BJ)": -3.2, "PBE0-D3(BJ)": -7.9, "r²SCAN-D4": -4.3, "range": "7.8 kJ/mol, of values near zero", "signs": "too near zero to tell"}, "entropy_at_298_K_J_mol_K": -212.6, "parting": ["B–C 1.74 Å, order 0.96", "Zn–C 2.33 Å, order 0.18"], "forming": ["B–C 1.70 Å, order 0.97", "Zn–C 2.23 Å, order 0.33"], "other_bonds_between_the_two": ["B–Zn 2.13 Å, order 0.16", "H–Zn 2.07 Å, order 0.14", "C–Zn 2.34 Å, order 0.19"], "charge_on_the_first_reactants_atoms_e": -0.24}]}], "rates": {"°C": [100, 200, 300, 400], "log10_rate_constant_cm3_per_molecule_and_s": {"ωB97M-V": [-19.4, -18.8, -18.4, -18.1], "PW6B95-D3(BJ)": [-19.2, -18.6, -18.3, -18.0], "PBE0-D3(BJ)": [-18.9, -18.5, -18.1, -17.9], "r²SCAN-D4": [-18.7, -18.3, -18.0, -17.7], "range": [0.7, 0.5, 0.4, 0.4]}, "ωB97M-V_log10_chance_per_collision": [-9.9, -9.4, -9.0, -8.7], "ωB97M-V_limited_at_300_°C_by": "a saddle", "ωB97M-V_tunnelling_factor_at_the_highest_saddle": [1.0, 1.0, 1.0, 1.0]}, "run_times": ["search over shapes, conformers and spins, with the learned potential OrbMol-v2, 4 runs (12 to 22 atoms): 16 to 94 s each on 4 vCPUs (AMD EPYC, Intel Xeon).", "ωB97X-D3(BJ) relaxations and vibrations, and single points in four functionals, in PySCF, 3 runs (15 to 22 atoms): 303 to 837 s each on 8 vCPUs (AMD EPYC).", "ωB97X-D3(BJ) relaxations and vibrations, and single points in four functionals, in PySCF (12 atoms): 303 s on 4 vCPUs (Intel Xeon).", "search for a reaction's path, with the learned potential OrbMol-v2, 2 runs (34 atoms): 2,248 to 2,339 s each on 16 vCPUs (AMD EPYC).", "ωB97X-D3(BJ) saddle search and vibrations, and single points in four functionals, in PySCF, 2 runs (34 atoms): 4,346 to 4,967 s each on 16 vCPUs (AMD EPYC).", "ωB97X-D3(BJ) relaxation of a complex, its vibrations, and single points in four functionals, in PySCF (34 atoms): 4,046 s on 16 vCPUs (Intel Xeon).", "CCSD(T) in a triple-zeta basis, and MP2 in that and a quadruple-zeta one, in PySCF, 2 runs (15 to 19 atoms): 1,568 to 1,698 s each on 16 vCPUs (AMD EPYC).", "CCSD(T) in a triple-zeta basis, and MP2 in that and a quadruple-zeta one, in PySCF (22 atoms): 1,691 s on 32 vCPUs (AMD EPYC).", "CCSD(T) in a triple-zeta basis, and MP2 in that and a quadruple-zeta one, in PySCF (12 atoms): 575 s on 8 vCPUs (AMD EPYC)."]}